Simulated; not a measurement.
{"property": "local vibrational modes of a defect", "host": "diamond", "formula": "C", "defect": "Ge on a site of C paired with N on a site of C", "symbol": "Ge_C–N_C", "charge": "0", "space_group_of_the_host": "Fd-3m", "series": ["Local modes of N on a site of C paired with another defect, in diamond", "Local modes of Ge_C–N_C in diamond, by charge", "Local modes of Ge_C–N_C(0) across hosts"], "method": "Every value is calculated by DFT, and not measured, in the plane-wave PAW program VASP 6.6.1, and is in the meta-GGA r²SCAN unless it's under another method's name. The cell has 96 sites, on the lattice of r²SCAN in our DFT code, with one mean-value k-point, a cutoff of 500 eV and the PAW files C_GW_new, Ge_d and N_GW_new. Each run began with a rough one in PBEsol. The form and spin that it starts from were the lowest at this charge in HSE06, in a search of many sites, shapes and spins in our DFT code, on an earlier build, in which this charge is stable for some Fermi levels. That leaves out states whose carrier spreads into the host's bands. Such a search misses a lower form in about 4% of cases. r²SCAN relaxed that start, and moved the light atom (N#1) by ±0.02 Å along three axes. The other force constants began as the perfect supercell's in r²SCAN, with guessed springs for new bonds. Those that a local mode needs were then calculated, by further moves along it, until at least 95% of it lay along calculated moves. That analysis is by our own code. To compare methods, the screened hybrid HSE06 and the GGAs PBEsol and RPBE were each set to relax the defect in that cell, and to move one light atom there along its stiffest axis. All keep that one lattice. Each method's own would change its values. There is no dispersion term, spin–orbit coupling, temperature or zero-point expansion of the lattice.", "lab_check": "For modes of heavier atoms, r²SCAN passed a check against 45 measured lines in semiconductors, with none in an oxide. It found no mode for one. Its harmonic values of the rest were 2.0% off on average and 9% at worst, and its changes between defects in one host were 8% off, with the right sign in 269 of the 270 that were over 3%. HSE06 was about 2% off, and PBEsol and RPBE 3 to 4% too low. Over both H and heavier atoms, 45 isotope shifts were 4.6% off. Most of the measured lines were read in abstracts, reviews and tables, and no mode in a gap of the host's bands was among them.", "known_error": "In 95 defects in oxides, nitrides and other crystals with wide gaps, a cell of about twice this size changed local modes by 0.5% on average and 2.6% at most, but for one that relaxed otherwise. A 2×2×2 k-mesh changed those of about 120 defects by 0.2% on average and 3% at most. Harder PAW files at 950 eV changed 115 defects' modes by 0.5% on average and 7% at most. Moving every atom changed three defects' by at most 0.2%. A mode near a band's edge can count as local in one cell and not in another, and one can be missed if it's weakly localised, above all in a gap, or if it lies mostly on a displaced neighbour. Under 1,000 cm⁻¹ HSE06's values, which come from its forces, are now and then rough. ", "definitions": "A local mode here lies outside the perfect crystal's phonon bands (over 1% above their top, or in a gap and 2.5% clear of them), and has at least 30% of its kinetic energy on the light atoms and their neighbours. The defect's other atoms may have modes of their own, which are given apart, and only where they were calculated and lie over 2% above the bands. The point group is that of the atoms within about 3 Å of the defect, to 0.05 Å. Modes that it makes degenerate are given as one, at their mean, since the cell's shape and its k-points can split them, and can lower the point group too. Wavenumbers are harmonic unless they're called anharmonic, and are for each element's commonest isotope. Whether a mode shows in infrared absorption or Raman scattering isn't calculated. A light atom's force constants and own wavenumbers are with every other atom held, along its three principal axes, and aren't lines of a spectrum. Its quartiles are those of the wavenumbers among which its kinetic energy along that axis is shared once all atoms move. Inside the host's bands these are rough, since they rest mostly on the perfect crystal's force constants, and are no sharp lines. A small v is a vacancy.", "structure_in_r²SCAN": {"shape": "One Ge lies on a 4-fold site of C, with 1 N at 1.73 Å and 3 C at 1.77 to 1.78 Å. One N lies 0.33 Å from a 4-fold site of C, with 2 C at 1.42 to 1.43 Å and 1 Ge at 1.73 Å. Those two atoms are 1.73 Å apart.", "point_group": "Cs", "atoms_Å": {"N#1": "0.000 0.000 0.000", "C#2": "0.868 -0.669 -0.911", "C#3": "-0.911 -0.661 0.876", "Ge#4": "-0.879 1.200 -0.876", "C#5": "1.020 1.398 1.021"}, "largest_force_left_eV/Å": 0.004}, "electrons_in_r²SCAN": {"net_spin_μB": 1, "moments_in_the_atoms'_spheres_μB": {"N#1": 0.18, "C#5": 0.45}, "least_gap_within_one_spin_at_the_k_point_eV": 2.67, "energies_of_other_net_spins_above_it_unrelaxed_eV": {"3 μB": 4.9}}, "top_of_the_host's_phonon_bands_in_r²SCAN": "1349 cm⁻¹, from the force constants of a perfect cell of 216 sites.", "local_modes": "In r²SCAN none was found about N#1, whose motion is shared among the host's own modes, or only weakly localised.", "light_atoms_in_r²SCAN": [{"atom": "N#1", "neighbours_Å": {"C#2": 1.425, "C#3": 1.427, "Ge#4": 1.727}, "principal_axes": [{"axis": "0.40 -0.86 0.33", "force_constant_eV/Å²": 58.0, "own_wavenumber_cm⁻¹": 1062, "quartiles_cm⁻¹": [930, 1100, 1240]}, {"axis": "0.69 0.04 -0.72", "force_constant_eV/Å²": 49.6, "own_wavenumber_cm⁻¹": 981, "quartiles_cm⁻¹": [590, 1000, 1260]}, {"axis": "0.61 0.52 0.61", "force_constant_eV/Å²": 24.6, "own_wavenumber_cm⁻¹": 691, "quartiles_cm⁻¹": [500, 660, 760]}]}], "own_wavenumber_of_N#1_along_its_stiffest_axis": {"by_method_cm⁻¹": {"r²SCAN": 1062, "HSE06": 1069, "PBEsol": 1029, "RPBE": 1035}, "methods'_range_as_%_of_their_mean": 3.8}, "bonds_by_method_Å": {"mean from N#1 to C#2 and C#3": {"r²SCAN": 1.426, "HSE06": 1.424, "PBEsol": 1.428, "RPBE": 1.43}}, "host_crystal": {"primitive_cell_Å": ["0.0000 1.7799 -1.7799", "-1.7799 -1.7799 0.0000", "0.0000 1.7799 1.7799"], "supercell_matrices": {"96 sites": [[2, 4, 4], [0, 4, 1], [-2, 0, 3]]}}, "run_times": ["r²SCAN relaxation, force constants and local modes, in VASP, in the small cell (96 atoms): 1,806 s on 16 vCPUs (AMD EPYC).", "HSE06 relaxation and displacements, in VASP, in the small cell (96 atoms): 901 s on 32 vCPUs (AMD EPYC).", "PBEsol relaxation and displacements, in VASP, in the small cell (96 atoms): 394 s on 16 vCPUs (AMD EPYC).", "RPBE relaxation and displacements, in VASP, in the small cell (96 atoms): 269 s on 16 vCPUs (Intel Xeon).", "r²SCAN single point at another spin, in VASP, in the small cell (96 atoms): 99 s on 16 vCPUs (AMD EPYC)."]}